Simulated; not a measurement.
{"series": "Adsorption of compounds of Hf on amorphous SiO₂ with 4.1 F per nm²", "what_changes": "the ligands", "about": "These values are gathered from the members' own records, and the series may have further members that aren't given here. A pair of members is compared in the methods that have both. The methods disagree on it if two put it in opposite orders, each by more than any stated margin, and it's otherwise too close to tell if one is within that margin. Signs are counted likewise. A percentage is null where the mean size is within the margin. Agreement between methods doesn't show that they're right.", "quantities": [{"quantity": "adsorption energy, in eV", "methods_and_checks": ["Plane-wave PAW DFT, with one adsorbate in a periodic slab's cell. A learned potential proposed the poses, r²SCAN+rVV10 relaxed the best, and the other functionals took its lowest structure, which they relaxed again on metals and left as it was elsewhere, so another form may be lower in them. Each value is for the lowest structure found in which the adsorbate stays whole, counted from the clean slab and the free adsorbate, and is negative for binding. A member that reacted in every start, or in effect in its lowest structure, is missing. Reactions weren't searched for and no barrier was calculated, so a member with no remark on a lower product may be only metastable too. Members can also differ in their cell, as each one's coverage shows, and unlike surfaces in their slab's thickness and in how fully they're ended."], "members": [{"member": "HfF4", "note": "0.7 per nm²; Hf bonded to the surface's O at 2.53 Å, reaching below the outermost atoms; counted from a metastable form of the clean slab; its class is unchecked against measurements", "r²SCAN+rVV10": -0.8, "rev-vdW-DF2": -0.36, "RPBE-D3": 0.0, "HSE06-D3": -0.53, "ωB97M-V": -0.77}, {"member": "HfCl4", "note": "0.7 per nm²; Hf bonded to the surface's F at 2.71 Å, reaching below the outermost atoms; counted from a metastable form of the clean slab; its class is unchecked against measurements", "r²SCAN+rVV10": -0.62, "rev-vdW-DF2": -0.45, "RPBE-D3": -0.45, "HSE06-D3": -0.75, "ωB97M-V": -0.67}, {"member": "HfBr4", "note": "0.7 per nm²; Hf partly bonded to the surface's F at 2.95 Å, reaching below the outermost atoms; counted from a metastable form of the clean slab; its class is unchecked against measurements", "r²SCAN+rVV10": -0.58, "rev-vdW-DF2": -0.42, "RPBE-D3": -0.47, "HSE06-D3": -0.79, "ωB97M-V": -0.64}, {"member": "HfI4", "note": "0.7 per nm²; no bond to the surface, reaching below the outermost atoms; counted from a metastable form of the clean slab; its class is unchecked against measurements", "r²SCAN+rVV10": -0.56, "rev-vdW-DF2": -0.46, "RPBE-D3": -0.55, "HSE06-D3": -0.87, "ωB97M-V": -0.64}, {"member": "Hf(OMe)4", "note": "0.7 per nm²; Hf bonded to the surface's O at 2.17 Å; counted from a metastable form of the clean slab; counted from the monomer, though its vapour can be largely dimers; the search also met a lower product of a reaction, at -1.58 eV in r²SCAN+rVV10; its class is unchecked against measurements", "r²SCAN+rVV10": -1.31, "rev-vdW-DF2": -1.04, "RPBE-D3": -0.76, "HSE06-D3": -1.23, "ωB97M-V": -1.31}, {"member": "HfCp2Cl2", "note": "0.7 per nm²; no bond to the surface, reaching below the outermost atoms; counted from a metastable form of the clean slab; its class is unchecked against measurements", "r²SCAN+rVV10": -0.75, "rev-vdW-DF2": -0.65, "RPBE-D3": -0.69, "HSE06-D3": -0.91, "ωB97M-V": -0.84}, {"member": "HfCp2Me2", "note": "0.7 per nm²; no bond to the surface, reaching below the outermost atoms; counted from a metastable form of the clean slab; its class is unchecked against measurements", "r²SCAN+rVV10": -0.69, "rev-vdW-DF2": -0.6, "RPBE-D3": -0.65, "HSE06-D3": -0.83, "ωB97M-V": -0.78}, {"member": "Hf(OEt)4", "note": "0.7 per nm²; Hf bonded to the surface's O at 2.29 Å, reaching below the outermost atoms; counted from a metastable form of the clean slab; counted from the monomer, though its vapour can be largely dimers; its class is unchecked against measurements", "r²SCAN+rVV10": -1.46, "rev-vdW-DF2": -1.08, "RPBE-D3": -0.86, "HSE06-D3": -1.36, "ωB97M-V": -1.54}, {"member": "Hf(MeCp)2Me(OMe)", "note": "0.7 per nm²; Hf bonded to the surface's F at 2.20 Å, with 1 Hf–O bond much stretched; counted from a metastable form of the clean slab; its class is unchecked against measurements; its own record has a doubt", "r²SCAN+rVV10": -0.87, "rev-vdW-DF2": -0.62, "RPBE-D3": -0.46, "HSE06-D3": -0.85, "ωB97M-V": -1.01}, {"member": "HfCp(NMe2)3", "note": "0.7 per nm²; Hf bonded to the surface's O at 2.27 Å; counted from a metastable form of the clean slab; its class is unchecked against measurements", "r²SCAN+rVV10": -1.14, "rev-vdW-DF2": -0.89, "RPBE-D3": -0.68, "HSE06-D3": -1.12, "ωB97M-V": -1.3}, {"member": "Hf(OiPr)4", "note": "0.7 per nm²; Hf bonded to the surface's F at 2.11 Å; counted from a metastable form of the clean slab; counted from the monomer, though its vapour can be largely dimers; its class is unchecked against measurements", "r²SCAN+rVV10": -1.4, "rev-vdW-DF2": -1.14, "RPBE-D3": -0.97, "HSE06-D3": -1.38, "ωB97M-V": -1.47}, {"member": "Hf(NEtMe)4", "note": "0.7 per nm²; Hf bonded to the surface's O at 2.26 Å; counted from a metastable form of the clean slab; its class is unchecked against measurements", "r²SCAN+rVV10": -1.4, "rev-vdW-DF2": -1.17, "RPBE-D3": -1.01, "HSE06-D3": -1.4, "ωB97M-V": -1.54}, {"member": "Hf(NEt2)4", "note": "0.7 per nm²; Hf bonded to the surface's O at 2.31 Å; counted from a metastable form of the clean slab; its class is unchecked against measurements", "r²SCAN+rVV10": -1.35, "rev-vdW-DF2": -1.12, "RPBE-D3": -1.05, "HSE06-D3": -1.35, "ωB97M-V": -1.5}], "agreement": {"margin": 0.05, "all methods": {"on_each_member's_sign": {"agree": 12, "disagree": 0, "too_close_to_tell": 1}, "on_each_pair's_order": {"agree": 50, "disagree": 11, "too_close_to_tell": 17}}, "rev-vdW-DF2 against r²SCAN+rVV10": {"on_each_member's_sign": {"agree": 13, "disagree": 0}, "on_each_pair's_order": {"agree": 59, "disagree": 6, "too_close_to_tell": 13}, "mean_difference": 0.225, "mean_absolute_difference_as_percent_of_the_mean_size": 22.7, "mean_absolute_difference_in_changes_between_members_as_percent_of_their_mean_size": 29.0}, "RPBE-D3 against r²SCAN+rVV10": {"on_each_member's_sign": {"agree": 12, "disagree": 0, "too_close_to_tell": 1}, "on_each_pair's_order": {"agree": 55, "disagree": 11, "too_close_to_tell": 12}, "mean_difference": 0.333, "mean_absolute_difference_as_percent_of_the_mean_size": 33.5, "mean_absolute_difference_in_changes_between_members_as_percent_of_their_mean_size": 69.6}, "HSE06-D3 against r²SCAN+rVV10": {"on_each_member's_sign": {"agree": 13, "disagree": 0}, "on_each_pair's_order": {"agree": 57, "disagree": 6, "too_close_to_tell": 15}, "mean_difference": -0.0338, "mean_absolute_difference_as_percent_of_the_mean_size": 11.3, "mean_absolute_difference_in_changes_between_members_as_percent_of_their_mean_size": 42.3}, "ωB97M-V against r²SCAN+rVV10": {"on_each_member's_sign": {"agree": 13, "disagree": 0}, "on_each_pair's_order": {"agree": 66, "disagree": 0, "too_close_to_tell": 12}, "mean_difference": -0.0831, "mean_absolute_difference_as_percent_of_the_mean_size": 8.8, "mean_absolute_difference_in_changes_between_members_as_percent_of_their_mean_size": 15.8}}}]}